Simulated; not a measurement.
{"formula": "LaAl4Cm3O12", "space_group": "R32", "property": "magnetic ground state among collinear orders", "method": {"name": "r²SCAN", "program": "dft", "known_error": "On compounds of Ce, Yb and the actinides in our tests, it told rightly whether a magnet has a net moment or is an antiferromagnet in 29 of 41, and gave moments to 30 of 43 that have no magnetic order."}, "notes": ["The moments are spins alone, and a site's is that within a sphere whose radius is about 0.4 of its atom's shortest bond.", "A label such as Cm1 counts that element's sites, in the structure's order.", "The values with spin–orbit coupling rest on a further run, with no atom moved and the spins started along c. All the others leave it out.", "Nearly all the compounds of Cm from which the hull is built are copies of like elements' compounds, so a missing competing phase is likelier than usual.", "The gap in r²SCAN is typically 20 to 30% too narrow, by our tests.", "With spin–orbit coupling a gap in r²SCAN is usually too narrow, so it needn't be nearer the real one than the gap without."], "caution": "Some of these results are doubtful; see the notes after them.", "values": {"magnetic_order": "ferrimagnetic", "kind_of_order_is_decided_in_this_method": false, "net_moment_μB_per_formula_unit": 7.0, "magnetisation_T": 0.38, "site_moments_μB": {"Cm1": -6.45, "Cm2": 6.46}, "with_spin_orbit": {"sizes_of_spin_moments_μB": {"Cm": 6.28}, "net_spin_moment_μB_per_formula_unit": 6.83}, "without_it_on_the_same_k_points": {"sizes_of_spin_moments_μB": {"Cm": 6.45}, "net_spin_moment_μB_per_formula_unit": 7.0}, "list_of_orders": [{"order": "the ground state's order (spins opposed in all of the Cm1–Cm2 pairs at 3.76 Å, none of the Cm2–Cm2 pairs at 5.29 Å, none at 5.32 Å and none of the Cm1–Cm1 pairs at 5.34 Å)", "energy_meV_per_magnetic_atom": -8.8}, {"order": "spins opposed in all of the Cm1–Cm2 pairs at 3.76 Å, none of the Cm2–Cm2 pairs at 5.29 Å, all at 5.32 Å and none of the Cm1–Cm1 pairs at 5.34 Å", "energy_meV_per_magnetic_atom": -8.6}, {"order": "spins opposed in 2/3 of the Cm1–Cm2 pairs at 3.76 Å, 2/3 of the Cm2–Cm2 pairs at 5.29 Å, 1/3 at 5.32 Å and 2/3 of the Cm1–Cm1 pairs at 5.34 Å", "energy_meV_per_magnetic_atom": -5.3}, {"order": "parallel spins", "energy_meV_per_magnetic_atom": 0}]}, "structure": {"cell": {"a": 5.342, "c": 25.882}, "sites": [["La", "3a", 0, 0, 0], ["Al", "6c", 0, 0, 0.1253], ["Al", "6c", 0, 0, 0.3753], ["Cm", "3b", 0, 0, 0.5], ["Cm", "6c", 0, 0, 0.2496], ["O", "9d", 0.4581, 0, 0], ["O", "9e", 0.4455, 0, 0.5], ["O", "18f", 0.0013, 0.5542, 0.2494]], "relaxed_in": "r²SCAN", "starting_structure": "a guess, made by putting other elements into another crystal's structure, with its cell estimated from like compounds, by learned potentials and a fit to DFT's volumes"}, "ground_state": {"method": "r²SCAN", "program": "dft", "energy_above_hull_meV_per_atom": 3}, "notes_on_the_results": {"notes": ["By their coarse meshes of k-points, the list's energies can be several meV off.", "The magnetic order is undecided, since the lowest states are too close to rank with confidence. One of them has opposed spins and no net moment, and the values are for another. Spins are opposed in all of the Cm1–Cm2 pairs at 3.76 Å and in none of the Cm2–Cm2 pairs at 5.29 Å. The pairs that O bridges at over 140° are Cm–O–Cm at 5.29 to 5.34 Å (167 to 180°), all parallel.", "This is the lowest state found from ten collinear starts. The list's distances and energies, per Cm, are from rougher runs with fewer k-points, on the structure relaxed from parallel spins. With the full k-points, and relaxed only where that promised a gain, this state lies 8.8 meV per Cm below parallel spins. Relaxing this order promised next to no gain, so its structure is the one to which the parallel start relaxed. The list leaves out further states, from −5.1 up."]}}